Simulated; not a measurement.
{"property": "hyperfine couplings of a paramagnetic defect, as ESR and ENDOR would see them", "host": "bixbyite In₂O₃", "formula": "In2O3", "defect": "Ru on a site of In", "symbol": "Ru_In", "charge": 0, "spin_S": "1/2", "method": "HSE06 in the plane-wave PAW program VASP 6.6.1 (a patched build), in a supercell at a fixed spin. The starting structure and the spin came from an earlier search over sites, shapes and spins, in r²SCAN and HSE06 in our DFT code.", "no_result": "Its calculation didn't finish. So it has no couplings here, which says nothing of the real defect's.", "run_times": ["an HSE06 relaxation and hyperfine couplings in VASP, with no result as it passed its time limit: 60,004 s on 32 vCPUs (AMD EPYC)."]}